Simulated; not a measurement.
{"title": "Ordered monolayers of R–SH (R = butyl) on bare NiAl(110)", "method": "Plane-wave PAW DFT in VASP 6.6.1, at 0 K with no vibrations. rev-vdW-DF2 relaxed the structures, and r²SCAN+rVV10, optB88-vdW and BEEF-vdW are single points on those. The three vdW-DFs use VASP's recommended PAW datasets at 500 eV, and r²SCAN+rVV10 harder ones at 600 eV. The single points have real-space projectors, a dipole correction and on a metal a finer mesh of k-points than the relaxations. Smearing is Gaussian, of 0.15 eV on a metal and otherwise 0.03, and energies are extrapolated to none. At each density, rigid molecules with extended chains were packed from random starts, the learned potential PET-MAD-S with D3 relaxed and varied the best of those, and DFT relaxed the lowest few. The free molecule is the lowest of up to four conformers, with its chain extended. Where a layer seemed to lie too high it had a further start, which was built from a like layer with another tail or on a like face, or came from a longer search on the potential.", "known_errors": "This kind of calculation missed our marks against measured monolayers, each of which was compared at its measured density, or else at the one with the lowest energy per molecule. For 33 layers the change of work function was off by 0.5 to 0.6 eV (69 to 87%, by the functional), mostly too negative, which is about as poor as guessing one value. Only 8 of those were measured from a clean face, and there rev-vdW-DF2 was off by 0.4 eV (56%). The tilts of 22 were off by 23° (109%), mostly too large. The thicknesses of 13 were off by 18%, and the densities of 18 by 19%, both mostly too small. The energies are unchecked. A second, harder search of 55 random layers found a packing over 0.1 eV lower for 3 of them, by up to 0.3 eV (16%). It moved their changes of work function, which depend strongly on the packing, by about 0.14 eV (12%) on average, and by up to 1.6 eV. Finer k-points moved 16 layers' energies by at most 0.02 eV (0.3% on average). The layer is a perfect crystal with at most three molecules in its cell, on a flat face. So small a cell can space the heads unevenly, which overstates a layer's crowding. A real layer has disordered chains, domains and pinholes, and may rebuild the face, as thiolates do on Cu, Ag and Au by binding adatoms. The search started from the stated form of the head, with acidic protons free to move, so another form may be lower. No barrier to forming the layer, or to its falling apart, was calculated. The energies leave out the entropy that a gas loses on binding, and any solvent, so they don't by themselves say which density forms. ", "face": {"name": "bare NiAl(110)", "made": "The slab was cut from the bulk crystal, with 4 atomic layers. The lowest 2 are held at the bulk's places. It keeps the lattice constants of r²SCAN+rVV10, and was relaxed again in each layer's own cell."}, "molecule": {"formula": "C₄H₁₀S", "smiles": "SCCCC", "R": "butyl"}, "equation": "R–SH → RS* + ½ H₂", "notation": "* marks what is on the face, and a negative energy is downhill from the clean face and the gas. A tilt is from the face's normal, and the thickness runs from the clean face's highest atom to each molecule's highest, both other than H, and is averaged over the cell's molecules. The change of work function is that of the vacuum level over the face, against that under the slab.", "layers": [{"molecules_per_nm²": 4.33, "area_per_molecule_Å²": 23.1, "molecules_in_the_cell": 1, "k_points": "9×9", "energy_of_the_equation_per_molecule_eV": {"rev-vdW-DF2": -1.43, "r²SCAN+rVV10": -1.5, "optB88-vdW": -1.53, "BEEF-vdW": -1.01}, "energy_per_area_in_rev-vdW-DF2_eV_per_nm²": -6.2, "change_of_work_function_eV": {"rev-vdW-DF2": -1.29, "r²SCAN+rVV10": -1.41, "optB88-vdW": -1.24, "BEEF-vdW": -1.2}, "work_function_of_the_clean_slab_eV": {"rev-vdW-DF2": 4.96, "r²SCAN+rVV10": 4.9, "optB88-vdW": 4.91, "BEEF-vdW": 4.93}, "tilt_of_each_tail_degrees": [51], "thickness_Å": 5.4, "gauche_bonds_within_the_cell's_tails": 0, "each_molecule's_bonds_to_the_face_Å": ["S–Ni 2.27, S–Al 2.35"], "packings_relaxed_with_the_potential": 55, "DFT's_other_packings_above_it_eV_per_molecule": [0.01, 0.01]}, {"molecules_per_nm²": 3.46, "area_per_molecule_Å²": 28.9, "molecules_in_the_cell": 2, "k_points": "5×6", "energy_of_the_equation_per_molecule_eV": {"rev-vdW-DF2": -1.45, "r²SCAN+rVV10": -1.5, "optB88-vdW": -1.55, "BEEF-vdW": -1.12}, "energy_per_area_in_rev-vdW-DF2_eV_per_nm²": -5.0, "change_of_work_function_eV": {"rev-vdW-DF2": -1.04, "r²SCAN+rVV10": -1.14, "optB88-vdW": -1.0, "BEEF-vdW": -0.95}, "work_function_of_the_clean_slab_eV": {"rev-vdW-DF2": 4.89, "r²SCAN+rVV10": 4.86, "optB88-vdW": 4.88, "BEEF-vdW": 4.89}, "tilt_of_each_tail_degrees": [52, 57], "thickness_Å": 5.1, "gauche_bonds_within_the_cell's_tails": 0, "each_molecule's_bonds_to_the_face_Å": ["S–Ni 2.28, S–Al 2.37", "S–Ni 2.28, S–Al 2.37"], "packings_relaxed_with_the_potential": 74, "DFT's_other_packings_above_it_eV_per_molecule": [0.06, 0.09, 0.11]}], "between_the_densities": {"molecules_per_nm²_with_the_lowest_energy_per_molecule": {"rev-vdW-DF2": 3.46, "r²SCAN+rVV10": 4.33, "optB88-vdW": 3.46, "BEEF-vdW": 3.46}, "one_density_is_within_0.05_eV_of_the_lowest_in_every_method": true, "energy_of_each_added_molecule_eV": {"from 3.46 to 4.33 per nm²": {"rev-vdW-DF2": -1.3, "r²SCAN+rVV10": -1.5, "optB88-vdW": -1.5, "BEEF-vdW": -0.6}}, "note": "An added molecule's energy is a small difference between two layers, which magnifies their errors several times."}, "structure_of_one_layer": {"molecules_per_nm²": 4.33, "cell_Å": [[-2.857, 4.041, 0.0], [-2.857, -4.041, 0.0], [0.0, 0.0, 30.0]], "atoms_Å": ["Ni -2.86 2.02 1.00 held", "Al -4.29 0.00 1.00 held", "Ni 0.00 0.00 3.02 held", "Al -1.43 -2.02 3.02 held", "Ni -2.89 -1.98 5.05", "Al -1.41 0.03 5.05", "Ni -2.89 0.03 6.92", "Al -1.43 2.12 7.25", "Ni -2.86 -2.02 1.00 held", "Al -1.43 0.00 1.00 held", "Ni -2.86 0.00 3.02 held", "Al -1.43 2.02 3.02 held", "Ni -2.81 2.06 5.09", "Al -4.31 0.05 5.04", "Ni -0.00 0.02 7.12", "Al -1.43 -2.00 7.06", "S -0.94 0.71 9.07", "C 0.23 1.55 10.23", "C 1.28 0.61 10.80", "C 2.10 1.29 11.90", "C 3.14 0.38 12.54", "H -0.42 1.95 11.03", "H 0.70 2.41 9.72", "H 0.78 -0.28 11.22", "H 1.94 0.26 9.99", "H 2.59 2.18 11.46", "H 1.42 1.68 12.68", "H 2.67 -0.49 13.02", "H 3.72 0.92 13.31", "H 3.85 0.01 11.78"]}, "run_times": ["rev-vdW-DF2 relaxation of a molecule in VASP, with the learned potential PET-MAD-S choosing the steps, 2 runs (15 atoms): 190 to 277 s each on 32 vCPUs (AMD EPYC).", "single points of a molecule in VASP, in rev-vdW-DF2, optB88-vdW, BEEF-vdW (15 atoms): 207 s on 32 vCPUs (Intel Xeon).", "single points of a molecule in VASP, in r²SCAN+rVV10 (15 atoms): 176 s on 32 vCPUs (Intel Xeon).", "rev-vdW-DF2 relaxation of a molecule in VASP, with the learned potential PET-MAD-S choosing the steps (2 atoms): 160 s on 8 vCPUs (AMD EPYC).", "single points of a molecule in VASP, in rev-vdW-DF2, optB88-vdW, BEEF-vdW (2 atoms): 206 s on 8 vCPUs (AMD EPYC).", "single points of a molecule in VASP, in r²SCAN+rVV10 (2 atoms): 183 s on 8 vCPUs (AMD EPYC).", "search over packings with the learned potential PET-MAD-S and D3 (30 atoms): 118 s on 16 vCPUs (AMD EPYC).", "rev-vdW-DF2 relaxation in VASP, with the learned potential PET-MAD-S choosing the steps, 8 runs (16 to 40 atoms): 306 to 1,081 s each on 16 vCPUs (AMD EPYC, Intel Xeon).", "single points in VASP, in rev-vdW-DF2, optB88-vdW, BEEF-vdW, 5 runs (16 to 40 atoms): 646 to 2,001 s each on 16 vCPUs (AMD EPYC).", "single points in VASP, in r²SCAN+rVV10, 4 runs (16 to 68 atoms): 1,523 to 5,814 s each on 32 vCPUs (AMD EPYC, Intel Xeon).", "single points in VASP, in rev-vdW-DF2, with spin (30 atoms): 317 s on 16 vCPUs (Intel Xeon).", "search over packings with the learned potential PET-MAD-S and D3 (68 atoms): 313 s on 32 vCPUs (AMD EPYC).", "rev-vdW-DF2 relaxation in VASP, with the learned potential PET-MAD-S choosing the steps, 4 runs (68 atoms): 949 to 2,910 s each on 32 vCPUs (AMD EPYC, Intel Xeon).", "single points in VASP, in rev-vdW-DF2, optB88-vdW, BEEF-vdW (68 atoms): 2,395 s on 32 vCPUs (AMD EPYC).", "single points in VASP, in rev-vdW-DF2, with spin (68 atoms): 572 s on 32 vCPUs (Intel Xeon)."]}